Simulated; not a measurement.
{"capacitor": "A film of wurtzite Al₀.₆₇Sc₀.₃₃N (0001), 8 cation planes thick, at the polar bulk's lattice, between Pt(111) electrodes, polarised upwards, with one added H atom in the layer of cation plane 6", "model": "It's a periodic stack at 0 K, which starts as one domain with abrupt, coherent interfaces, though the search may move their outermost anions. One slab of the electrode joins the film's top to the next image's bottom, which shorts the capacitor. The cell's area is 55.3 Å², each plane has 6 of the film's cations, and the electrodes are strained onto it. The alloy is one ordered arrangement, with the same composition in every layer, and its rarer cations in zigzag chains of neighbours across the film, so its gap can differ from a random alloy's. Unless a change is named, the film starts stoichiometric, in whole bilayers. Polarisation is counted from the flat, layered form's, so it points to the metal-polar face.", "method": "Plane-wave PAW DFT in VASP 6.6.1 at 520 eV, with 3 irreducible k-points, Gaussian smearing of 0.15 eV and no spin. For each face the learned potential PET-MAD proposed structures, from a basin-hopping search of the registry and the outermost atoms' places, at one orientation of the electrode. Where it found several low ones, they were ranked by three DFT steps each, in a film of 6 cation planes whose middle was held as in the bulk. The whole stack's atoms and its third cell vector were then relaxed in r²SCAN+rVV10, with PET-MAD proposing the steps. Every other method is a single point on that structure. In that relaxed stack PET-MAD tried 24 places for the atom. After three DFT steps its best starts had 0.00 eV and 0.00 eV over the one that was relaxed in r²SCAN+rVV10, as a neutral cell. The defect repeats every 55 Å² (1.8×10¹⁴ cm⁻²), with its nearest image 5.6 Å away. A defect can trade electrons with the electrodes, and a charged one is then a sheet of charge, which can cost more than a dilute one would. The H comes from H₂ at 0 K, with no zero-point energy or correction of the molecule's binding. Where atoms took each other's sites, the defect is given where it ended. The bands' shifts are those of the electrostatic potential at the cations. A barrier is the distance from the Fermi level to the film's band edge, extrapolated to its outermost cations along the straight line of the electrostatic potential at its middle's atoms, whose slope is the field. In a polar (001) fluorite that line is fitted with a tail from each face, which falls to 31% a plane, so its field is the one that the middle would have without the faces' distortions. r²SCAN+rVV10's edges are those of a crystal that repeats the film's middle, on a Γ-centred mesh and without spin–orbit coupling. A layer's offset is null where it lacks a fifth or more of the bulk's anions.", "known_errors": "These energies have no measured values to be checked against. Faces of nearly the same energy can have very different barriers, and the search can miss a lower one. Between HfO₂, Hf₀.₅Zr₀.₅O₂ and ZrO₂ on one electrode, beyond the usual shift between those films, 30% of the barriers differed by over 0.25 eV (14% of their mean), and the worst by 2.5 eV, which can reverse the change on switching. So such a difference may come from the face that was found, and not from the film or electrode.", "numerical_checks": "The relaxation took 5 DFT points, and left a largest force of 0.021 eV/Å. A single point with spin ended with moments of up to 0.18 µB, on Pt, and an energy 0.018 eV a cell lower.", "the_film's_bulk": {"lattice": "stress-free", "atoms_in_its_cell": 12, "that_cell's_r²SCAN+rVV10_edges_A": [5.636, 5.657, 4.96], "angles_deg": [90.0, 90.0, 119.9], "gaps_eV": {"r²SCAN+rVV10": 3.28, "PBEsol": 2.8, "LDA": 2.75, "RPBE": 2.94, "TASK": 3.93, "HSE06": 4.2}, "the_polar_phase's_r²SCAN+rVV10_polarisation_across_the_film_uC_per_cm2": 106.3, "its_PBEsol_optical_permittivity": 5.7}, "the_electrodes": {"crystal": "fcc Pt", "face": "Pt(111)", "r²SCAN+rVV10_bulk_a_b_c_A": [3.935, 3.935, 3.935], "principal_strains_to_fit_the_film_percent": [1.8, 1.3], "atomic_planes": 5, "atoms_in_its_first_plane": {"Pt": 8}}, "energy_to_make_it_eV": {"r²SCAN+rVV10": 0.4, "PBEsol": 0.29, "LDA": 0.16, "RPBE": 0.59, "the_methods_agree_in_sign": "yes", "PBEsol_on_a_finer_k-mesh": 0.3, "r²SCAN+rVV10_with_spin": 0.4}, "without_the_defect": {"outcome": "It stays polar, with 102% of the bulk's polarisation across its middle.", "r²SCAN+rVV10_barriers_at_the_bottom_and_top_eV": {"for_electrons": [1.89, 2.22], "for_holes": [1.45, 1.12]}, "r²SCAN+rVV10_upward_field_MV_per_cm": 1.9}, "r²SCAN+rVV10_surroundings": {"the_moved_or_added_atom": {"height_above_the_bottom_cation_plane_A": 11.43, "its_nearest_atoms_A": "N 1.03; Al 2.10; Al 2.10; Sc 2.19; N 2.37; N 2.37; Sc 2.73; Al 2.74", "Bader_charge_e": 0.35}, "electrons_that_the_electrode's_own_atoms_gain_at_the_bottom_and_top_by_Bader": [0.1, 0.28], "cation_planes_from_the_bottom": {"height_A": [0.0, 2.49, 4.97, 7.44, 9.89, 12.46, 14.98, 17.55], "cations'_offset_above_their_layer's_anions_A": [0.41, 0.48, 0.48, 0.47, 0.47, 0.56, 0.58, 0.63], "that_offset_in_the_bulk_A": [0.5, 0.5, 0.5, 0.5, 0.5, 0.5, 0.5, 0.5], "states_at_the_Fermi_level_per_eV_and_cation": [0.02, 0.0029, 0.00034, 8.2e-05, 0.00013, 0.00046, 0.0078, 0.018], "cations'_mean_Bader_charge_e": [2.23, 2.23, 2.23, 2.23, 2.23, 2.23, 2.22, 2.18], "that_offset_without_the_defect_A": [0.44, 0.52, 0.52, 0.51, 0.51, 0.51, 0.51, 0.56], "the_defect's_shift_of_the_bands_against_the_Fermi_level_eV": [-0.13, -0.27, -0.45, -0.59, -0.67, -0.88, -0.48, -0.22]}}, "r²SCAN+rVV10_structure": {"formula": "Sc16N48Al32Pt40H1", "cell_A": [[5.636, 0.0, 0.0], [0.0, 9.81, 0.0], [1.712, -0.733, 31.536]], "only_these_atoms_are_printed": "those within 4.5 Å of the defect", "atoms_x_y_z_A": "N 2.77 4.94 7.17; Al 1.94 3.22 7.47; Al 1.94 6.66 7.47; N 1.86 3.14 9.35; N 1.86 6.74 9.36; N 4.95 4.94 9.52; Sc 2.87 4.94 9.59; Al 0.09 3.25 9.96; Al 0.09 6.63 9.96; Al 2.90 1.72 9.98; Al 2.90 8.16 9.98; H 1.68 4.94 11.43; N 0.14 3.18 11.86; N 2.97 1.83 11.86; N 0.14 6.70 11.86; N 2.97 8.05 11.86; N 2.57 4.94 11.93; Sc 4.74 4.94 12.33; Al 4.74 1.71 12.49; Al 4.74 8.17 12.49; Al 1.89 3.18 12.54; Al 1.89 6.70 12.54; N 1.84 6.71 14.38; N 1.84 3.17 14.39; N 4.86 4.94 14.43; Al 0.04 3.28 14.99; Al 0.04 6.59 14.99; Sc 2.81 4.94 14.99"}, "run_times": ["r²SCAN+rVV10 relaxation of the film's bulk crystal in VASP (12 atoms): 1,844 s on 32 vCPUs (AMD EPYC).", "r²SCAN+rVV10, PBEsol, LDA, RPBE, TASK band edges of the film's bulk crystal in VASP (12 atoms): 82 s on 32 vCPUs (Intel Xeon).", "HSE06 band edges of the film's bulk crystal in VASP (12 atoms): 927 s on 32 vCPUs (AMD EPYC).", "r²SCAN+rVV10 Berry phases and PBEsol optical permittivity of the film's bulk crystal in VASP (12 atoms): 672 s on 32 vCPUs (AMD EPYC).", "r²SCAN+rVV10 relaxation of an electrode's bulk crystal in VASP (4 atoms): 309 s on 16 vCPUs (AMD EPYC).", "r²SCAN+rVV10 relaxation and single points of a molecule in VASP (2 atoms): 117 s on 16 vCPUs (AMD EPYC).", "search for an interface's structure with the learned potential PET-MAD, 2 runs (88 atoms): 387 to 503 s each on 32 vCPUs (AMD EPYC, Intel Xeon).", "first relaxation of a capacitor with the learned potential PET-MAD, 7 runs (112 to 136 atoms): 14 to 24 s each on 8 vCPUs (AMD EPYC).", "r²SCAN+rVV10 relaxation of a capacitor in VASP, with steps from PET-MAD, 10 runs (112 to 137 atoms): 1,285 to 2,567 s each on 32 vCPUs (AMD EPYC, Intel Xeon).", "search for a defect's site with the learned potential PET-MAD (136 atoms): 101 s on 32 vCPUs (Intel Xeon).", "r²SCAN+rVV10 single point of a capacitor in VASP, with Bader charges by critic2, 2 runs (136 to 137 atoms): 866 to 1,056 s each on 32 vCPUs (AMD EPYC).", "PBEsol, LDA, RPBE single points of a capacitor in VASP, 2 runs (136 to 137 atoms): 996 to 1,679 s each on 32 vCPUs (AMD EPYC, Intel Xeon).", "PBEsol single point of a capacitor in VASP, 2 runs (136 to 137 atoms): 988 to 1,068 s each on 32 vCPUs (AMD EPYC).", "r²SCAN+rVV10 single point of a capacitor with spin in VASP, 2 runs (136 to 137 atoms): 2,701 to 4,445 s each on 32 vCPUs (AMD EPYC, Intel Xeon).", "TASK single point of a capacitor in VASP (136 atoms): 928 s on 32 vCPUs (Intel Xeon).", "r²SCAN+rVV10 band edges and Berry phase of a crystal that repeats the film's middle in VASP (12 atoms): 83 s on 32 vCPUs (AMD EPYC)."]}